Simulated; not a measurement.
{"reaction": "Ru(PF3)4 + CH4 → RuH(CH3)(PF3)4", "what": "Oxidative addition in the gas: the metal inserts into the C–H bond of CH4.", "about": "One reaction of two uncharged molecules in the gas. The first is a precursor for atomic layer or chemical vapour deposition, a fragment of one or the product of its earlier exchanges, and the other a co-reactant, etchant, by-product or radical that it may meet. Such reactions run where doses overlap, and are only analogues of those on a surface. The reaction was listed by rule, so the same pair may react faster in another way, and its molecules may never have been made. Each is taken as a monomer, though some, such as BH3 and many of Al's, dimerise. Formulas show which atoms are joined, and no multiple bonds.", "method": {"program": "PySCF 2.15.1, in Gaussian basis sets with density fitting. Elements beyond Kr have scalar-relativistic core potentials, and lighter ones no relativity.", "search": "The learned potential OrbMol-v2 searched each molecule's shapes, conformers and spins. It sought the path from random guesses with the bonds half made, and by drawing the free molecules together, and followed each saddle down on both sides. Isomers of one complex are taken to interconvert freely.", "structures": "The lowest few forms of each molecule and the lowest path's saddles were relaxed in ωB97X-D3(BJ), in def2-TZVP with def2-SVP on C and H. So were that path's intermediates, and the reactants' complex and the deepest one where the potential binds them by over 34 kJ/mol, in one whole spin. That functional also gave the harmonic vibrations (by finite differences), the dipoles, the Mayer bond orders and the Hirshfeld charges, whose free atoms are spherical, spin-restricted Hartree–Fock ones.", "energies": "Single points on those structures in def2-TZVPD, with no counterpoise correction. ωB97M-V is the main method, and each molecule has the spin that is lowest in it. Open shells are unrestricted, and so is a singlet saddle, pair's complex or molecule with a partly filled d shell, where ωB97X-D3(BJ) finds that lower. Those states were tested for stability only in that functional, from which the others start. The d⁰ molecules of Cr, Ru and Os were tested too, unless a doubt says otherwise, but are taken as open shells only where all four functionals prefer that by 8 kJ/mol or more, since exact exchange favours it. Other singlet molecules are restricted and untested. r²SCAN has no exact exchange, and usually puts barriers too low. Spin–orbit coupling is left out, but for the levels of free O, OH and halogen atoms, which are from separate first-order PBE0 runs in our DFT code.", "thermal_terms": "Ideal gases at 1 bar, of rigid rotors with unscaled harmonic vibrations, each in one conformer. The entropy of modes under about 100 cm⁻¹ is damped by Grimme's formula. All the methods share these terms.", "rates": "Transition-state theory from the free reactants over each saddle, with Eckart's tunnelling. That is in series with their meeting, as hard spheres 5 Å across, and with the products' parting, by detailed balance with such a meeting (or for a single product, with its falling apart at kT/h). They're forward rates, in the limit of high pressure, with any complex in a steady state. An error of 10 kJ/mol changes one eightfold at 300 °C. The shared entropies' error can be tenfold too, and isn't in the spread."}, "known_errors": ["Against measurements on small molecules, ωB97M-V missed three of our five marks. Its reaction enthalpies are off by 7 kJ/mol on average (8%) in 27 cases with no transition metal, which passed, and by 20 (24%) in 14 with one, which missed. Its 16 rates of abstraction are off threefold on average, which passed. Its 12 other rates are off twentyfold, and their changes between like cases by 106%, which missed. The worst are its only two of transition metals: Ti(NMe2)4 with NH3 is ten million times too slow, for no known reason, and Fe(CO)4 with H2, which changes spin, 20,000 times too fast. Its 20 activation energies are off by 7 kJ/mol (42%), which missed. In that order CCSD(T), which lacks that Ti case, is off by 6%, 16%, elevenfold, eightfold and 21%. Four more cases have no calculated rate. Nearly all the rates are of silanes and germanes, and none is of Mo, W, Ru, Rh or Ir, nor of an exchange between centres, a silylation, an addition to an oxo or a transfer of O.", "In 47 random cases with a rate, most of them small, a separate search from other random starts gave one over ten times higher in 1 (2%), by 300,000 times, and over ten times lower in 2.", "DFT refines only the potential's lowest saddle for a stage, unless that fails. "], "molecules": {"Ru(PF3)4": {"spin": "singlet", "charges_e": ["Ru -0.05"], "dipole_D": 1.68, "symmetry_number": 2}, "CH4": {"spin": "singlet", "reacting_bonds": ["C–H 1.10 Å, order 1.00"], "dipole_D": 0.0, "symmetry_number": 12}, "RuH(CH3)(PF3)4": {"spin": "singlet", "reacting_bonds": ["Ru–C 2.20 Å, order 0.83", "Ru–H 1.63 Å, order 0.79"], "charges_e": ["Ru +0.01"], "dipole_D": 0.22, "symmetry_number": 1}}, "the_parted_bond_in_the_product": "C–H 2.69 Å, order 0.00", "reaction_enthalpy_at_298_K_kJ_mol": {"ωB97M-V": -82.9, "PW6B95-D3(BJ)": -53.6, "PBE0-D3(BJ)": -68.4, "r²SCAN-D4": -72.3, "range": "29.3 kJ/mol, 42% of their mean size", "signs": "agree"}, "of_which_zero_point_kJ_mol": 3.1, "reaction_entropy_at_298_K_J_mol_K": -156.1, "ωB97M-V_reaction_free_energy_at_1_bar_kJ_mol": {"100 °C": -24.7, "200 °C": -9.3, "300 °C": 5.8, "400 °C": 20.7}, "paths": [{"whole_spin": "singlet", "tries": 128, "path": "The lowest found. A lower one may exist.", "stages": [{"saddle_between": "the reactants' complex and the product, by descents on the potential, whose saddle is like this one", "imaginary_mode_cm-1": "987i", "enthalpy_over_the_free_reactants_at_298_K_kJ_mol": {"ωB97M-V": 8.0, "PW6B95-D3(BJ)": 32.7, "PBE0-D3(BJ)": 14.9, "r²SCAN-D4": 12.2, "range": "24.7 kJ/mol, 146% of their mean size", "signs": "agree"}, "of_which_zero_point_kJ_mol": -1.9, "entropy_at_298_K_J_mol_K": -145.5, "parting": ["C–H 1.48 Å, order 0.36"], "forming": ["Ru–C 2.31 Å, order 0.61", "Ru–H 1.64 Å, order 0.60"], "charge_on_the_first_reactants_atoms_e": 0.03, "structure_Å": "Ru 0.00 0.00 0.00; F -3.03 1.21 -0.29; P -2.14 0.19 0.51; F -3.10 -1.04 0.39; F -2.56 0.63 1.95; F 2.21 2.01 1.31; P 1.02 1.90 0.29; F 1.72 2.61 -0.93; F 0.23 3.16 0.80; F 0.52 0.33 3.23; P 0.51 -0.68 2.04; F -0.38 -1.79 2.70; F 1.89 -1.36 2.27; F -0.74 1.87 -2.60; P -0.38 0.43 -2.14; F 0.74 0.12 -3.17; F -1.54 -0.33 -2.85; C 0.34 -2.19 -0.65; H 0.64 -2.36 -1.69; H 1.20 -0.99 -0.52; H -0.70 -2.53 -0.53; H 0.98 -2.81 -0.01"}], "lowest_complexes_found": [{"what": "the reactants' complex", "enthalpy_over_the_free_reactants_at_298_K_kJ_mol": {"ωB97M-V": -33.1, "PW6B95-D3(BJ)": -24.1, "PBE0-D3(BJ)": -29.9, "r²SCAN-D4": -29.7, "range": "9.0 kJ/mol, 31% of their mean size", "signs": "agree"}, "entropy_at_298_K_J_mol_K": -129.9, "parting": ["C–H 1.13 Å, order 0.85"], "forming": ["Ru–C 2.72 Å, order 0.21", "Ru–H 2.03 Å, order 0.16"], "charge_on_the_first_reactants_atoms_e": -0.06}]}], "rates": {"°C": [100, 200, 300, 400], "log10_rate_constant_cm3_per_molecule_and_s": {"ωB97M-V": [-14.9, -14.6, -14.4, -14.2], "PW6B95-D3(BJ)": [-18.4, -17.4, -16.6, -16.1], "PBE0-D3(BJ)": [-15.9, -15.4, -15.0, -14.7], "r²SCAN-D4": [-15.5, -15.1, -14.8, -14.5], "range": [3.5, 2.8, 2.2, 1.9]}, "ωB97M-V_log10_chance_per_collision": [-5.7, -5.4, -5.2, -5.1], "ωB97M-V_limited_at_300_°C_by": "a saddle", "ωB97M-V_tunnelling_factor_at_the_highest_saddle": [1.7, 1.4, 1.3, 1.2]}, "doubts": ["A single product has to lose its energy in collisions, so at a reactor's low pressure the rate can be far lower, or the product may fall apart in another way."], "run_times": ["search over shapes, conformers and spins, with the learned potential OrbMol-v2, 3 runs (5 to 22 atoms): 9 to 84 s each on 4 vCPUs (Intel Xeon).", "ωB97X-D3(BJ) relaxations and vibrations, and single points in four functionals, in PySCF, 2 runs (17 to 22 atoms): 16,957 to 19,273 s each on 32 vCPUs (AMD EPYC).", "ωB97X-D3(BJ) relaxations and vibrations, and single points in four functionals, in PySCF (5 atoms): 15 s on 4 vCPUs (AMD EPYC).", "search for a reaction's path, with the learned potential OrbMol-v2, 2 runs (22 atoms): 784 to 834 s each on 16 vCPUs (AMD EPYC).", "ωB97X-D3(BJ) saddle search and vibrations, and single points in four functionals, in PySCF (22 atoms): 6,251 s on 32 vCPUs (Intel Xeon).", "ωB97X-D3(BJ) relaxation of a complex, its vibrations, and single points in four functionals, in PySCF (22 atoms): 14,207 s on 32 vCPUs (AMD EPYC)."]}